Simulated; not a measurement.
{"film": "amorphous In–Zn oxide (In:Zn = 1:1)", "defect": "two H in an oxygen vacancy", "series": "Pairs of H in oxygen vacancies in amorphous In–Zn oxide (In:Zn = 1:1), from site to site", "method": "Plane-wave PAW DFT in our DFT code, at the one k-point (¼, ¼, ¼) and at the film's own fixed lattice. r²SCAN found the structures, with the middle of a smooth cutoff at 330 eV in the searches and then at 540 eV. HSE06, DD-PBE0 and HISS are single points at those structures, at 510 eV. DD-PBE0 has 1/ε∞ = 0.248 of exact exchange, by the film's calculated ε∞, and HISS is a double range-separated hybrid. An even number of electrons was relaxed without spin, and then tested for a lower magnetic state in r²SCAN, but in the hybrids only at saddles with a narrow gap. \"HSE06, relaxed\" is no single point, but has each structure converged again in HSE06. At each charge DFT relaxed starting structures about the site, and for a full shell that stayed there a learned potential proposed more. The lowest form at the site was taken, which needn't be the lowest in the cell. Where hops were searched, it then settled, step by step, into any lower minimum that it reaches with its electrons kept, either over less than 0.2 eV or, if that minimum is no hop away, by a way no higher than its lowest hop. Values are for the settled form unless they say otherwise. At charge 0 only forms with both H on metals were searched, and others may lie lower. At +2, which was searched less widely, the pair is H₂, or one H on metal with a hydroxyl near it. A hop moves an O or H by over 1.5 Å to another site, or changes what an H is bonded to. It keeps any trapped electrons at every minimum and saddle on its way, and in r²SCAN has a barrier back of at least 0.15 eV. Its barrier is r²SCAN's highest saddle over the start, with no zero-point energy or correction for images. Where it has several, those within 0.1 eV of that one were tested too, and some lower ones, as where its prefactor is large. Its rate adds the waiting time over any of them that lengthens the wait by a quarter or more in some method. An untested one may still be the slowest. A rate is along that one way, and counts no time in any minimum but the start. A hop's end may fall further. A single hop may be undone, so these aren't the activation energies of diffusion. Climbing-image nudged elastic bands (NEBs) ran towards the likeliest neighbouring minima. A saddle was sought at each hump, and any that converged was relaxed down both sides, until saddles, or NEBs with no hump, joined the two ends, or a few rounds had run. The lowest hops found are given, with each sort of end in turn. Rates are from harmonic transition-state theory with quantum modes and no thermal expansion, times Skodje and Truhlar's tunnelling factor for a parabolic barrier. A prefactor is one saddle's rate divided by exp(−barrier/kT), so it includes the zero-point energy, which the barrier leaves out. Every method's rate has r²SCAN's prefactor, in which any other mode within 15 cm⁻¹ of zero counts as 15. The modes are the whole cell's, at the lower cutoff. Structures and charges are r²SCAN's. In, Ga and Zn count as bonded to O within 2.65, 2.35 and 2.5 Å, and to H within 2.45, 2.2 and 2.25. A bond to O is broken or made if it passes that by 0.15 Å on both sides. Coordinates are in Å from the O, the vacant site, the H or the middle of two H.", "film's_making": "The film is modelled by 7 cubic, periodic and stoichiometric cells of 162 atoms, with no surface and no hydrogen of their own. A learned potential cooled each from a melt, at 10 K/ps from 1,900 to 700 K, at no pressure. 5 more of this film's cells were dropped for beginning to crystallise. r²SCAN relaxed the cells to zero pressure, though a cube keeps a shear stress of about 1 GPa, and aged them: it put a vacancy (neutral, and +2) or a proton at each O, or a hydride beside each metal atom, relaxed, undid that and relaxed again, and kept any form that was over 0.04 eV lower with no O–O or metal–metal bond. A wider search can still find lower ones. A sputtered or ALD film isn't made so, and its structure may differ.", "known_errors": "At 34 sites r²SCAN's search was repeated with twice the effort and another seed. Of their 50 lowest barriers, 37 stayed within 0.05 eV. The rest moved by a median of 24%, and three several-fold, mostly as the defect began in another form. At the full cutoff and with opposite finite differences, 12 hops' r²SCAN prefactors moved by 0.08 of a decade (root mean square; 20%), but the harmonic approximation itself wasn't tested. Converged again in cells eight times as large, in r²SCAN at the lower cutoff, 61 barriers moved by 0.10 eV (root mean square; 12% of their mean), and most where the defect rearranges the film widely. Nine more had saddles whose filled level lay over r²SCAN's conduction edge or within 0.3 eV of it, and at least four of those ionised. Even with their electrons kept at the defect, the nine fell by 25% on average (17% in HSE06 at those structures), and two by over 75%. At the same structures, 31 r²SCAN barriers differed in VASP by 0.05 eV (root mean square; 6%). Against the RPA at the same structures, 36 barriers of defects with H were on average 12% lower in r²SCAN, and 7 to 8% in HSE06 and DD-PBE0, while HISS's scattered by 12%. For 24 of bare vacancies, the root mean square difference was 5% in HSE06 and DD-PBE0, 10% in r²SCAN and 14% in HISS.", "lab_check": "We found no measured barrier or rate that is known to be this defect's, so these values are unchecked. Models of films' anneals and transistors' drift that were built on like calculations have missed their tests against measurements.", "cell": {"atoms": "In36 Zn36 O90", "side_Å": 12.82, "film's_density_g/cm³": 6.32}, "site": "cell 1, site 97 (In2Zn), an O that was chosen at random, apart from its cell's others", "charges": [{"charge": "0", "start": {"vacant_O_site_in_the_perfect_film": {"its_metals_(and_how_many_O_each_has)": "Zn at 1.95 Å (4 O), In at 2.05 Å (5 O), In at 2.11 Å (6 O)", "Bader_charge_e": -1.28, "electron's_potential_energy_over_the_mean_at_O_eV": 0.05}, "hydrogen_is": "two H on metals", "hydrogen": [{"nearest_O_Å": 2.668, "its_metals": "Zn at 1.61 Å (3 O), Zn at 1.91 Å (4 O)", "other_H_Å": 2.541, "Bader_charge_e": -0.45}, {"nearest_O_Å": 2.541, "its_metals": "In at 1.80 Å (4 O), In at 2.10 Å (5 O)", "other_H_Å": 2.541, "Bader_charge_e": -0.44}]}, "search": "61 relaxations at neighbouring places, 17 NEBs and 19 saddles", "ionising": "It can give electrons to the conduction band, as it becomes one H on metal and a hydroxyl. In r²SCAN the lowest such way found has its top 1.57 eV over the start. That is only an upper bound, and has no rate, since the band lies well over its true edge at this k-point.", "hops": [{"hop": "H moves among the metals", "saddles_on_the_way": 1, "H_moves_Å": [1.47, 3.24], "film's_change": {"furthest_move": "O by 1.18 Å", "move_over_0.5_Å": "2 O and 1 Zn", "bonds_broken": "2 In–O and 1 Zn–O", "bonds_made": "1 In–O and 3 Zn–O"}, "saddle": {"its_unstable_mode_moves_most": "H", "hydrogen": [{"nearest_O_Å": 2.779, "its_metals": "Zn at 1.88 Å (4 O), In at 1.93 Å (4 O), In at 2.40 Å (5 O)", "other_H_Å": 2.745, "Bader_charge_e": -0.47}, {"nearest_O_Å": 2.414, "its_metals": "In at 1.81 Å (4 O)", "other_H_Å": 2.745, "Bader_charge_e": -0.46}], "atoms_within_3.5_Å_of_the_moving_H_xyz": "H 0.00 0.00 0.00; In 0.31 1.41 -1.09; O 0.79 -2.09 0.90; In -2.46 0.54 0.38; O -1.57 -0.81 1.88; O 2.08 0.40 -1.47; O -2.07 0.03 -1.65; O -1.30 2.31 0.09; In 0.54 -0.68 2.51; In 2.00 -1.59 -0.93; H 0.37 1.24 2.42; Zn -1.35 -1.72 -1.92; Zn -1.09 -2.64 1.00; O 0.50 -2.31 -2.25; O 1.50 3.04 -0.32; Zn -1.14 2.35 2.31", "imaginary_wavenumber_cm⁻¹": 92}, "end": {"hydrogen_is": "two H on metals", "hydrogen": [{"nearest_O_Å": 2.75, "its_metals": "In at 1.89 Å (4 O), Zn at 1.92 Å (4 O), In at 2.37 Å (5 O)", "other_H_Å": 3.776, "Bader_charge_e": -0.47}, {"nearest_O_Å": 2.461, "its_metals": "Zn at 1.80 Å (4 O), In at 1.93 Å (4 O)", "other_H_Å": 3.776, "Bader_charge_e": -0.47}]}, "end_over_the_start_eV": {"r²SCAN": 0.61, "HSE06": 0.62, "DD-PBE0": 0.62, "HISS": 0.66, "HSE06, relaxed": 0.61}, "barrier_eV": {"r²SCAN": 0.81, "HSE06": 0.8, "DD-PBE0": 0.81, "HISS": 0.84, "HSE06, relaxed": 0.79}, "barrier's_range_across_methods": {"eV": 0.04, "percent_of_their_mean": 5}, "zero-point_change_eV": -0.03, "rates": {"100 °C": {"prefactor_THz": 66.0, "log10_of_the_rate_per_second": {"r²SCAN": 2.8, "HSE06": 3.0, "DD-PBE0": 2.9, "HISS": 2.5, "HSE06, relaxed": 3.1}, "range_in_decades": 0.6, "H's_rate_over_D's": 1.3}, "250 °C": {"prefactor_THz": 56.0, "log10_of_the_rate_per_second": {"r²SCAN": 5.9, "HSE06": 6.0, "DD-PBE0": 6.0, "HISS": 5.7, "HSE06, relaxed": 6.1}, "range_in_decades": 0.4, "H's_rate_over_D's": 1.2}, "400 °C": {"prefactor_THz": 52.0, "log10_of_the_rate_per_second": {"r²SCAN": 7.6, "HSE06": 7.7, "DD-PBE0": 7.7, "HISS": 7.5, "HSE06, relaxed": 7.8}, "range_in_decades": 0.3, "H's_rate_over_D's": 1.1}}}, {"hop": "from two H on metals to H₂", "saddles_on_the_way": 1, "H_moves_Å": [0.82, 2.56], "film's_change": {"furthest_move": "Zn by 0.65 Å", "move_over_0.5_Å": "1 Zn and 1 O", "bonds_broken": "2 In–O", "bonds_made": "2 In–O and 1 Zn–O"}, "saddle": {"its_unstable_mode_moves_most": "H", "hydrogen": [{"nearest_O_Å": 2.556, "its_metals": "Zn at 1.71 Å (3 O), Zn at 1.93 Å (4 O)", "other_H_Å": 1.095, "Bader_charge_e": -0.31}, {"nearest_O_Å": 2.545, "its_metals": "In at 1.90 Å (4 O), Zn at 2.01 Å (3 O), In at 2.41 Å (5 O)", "other_H_Å": 1.095, "Bader_charge_e": -0.14}], "atoms_within_3.5_Å_of_the_moving_H_xyz": "H 0.00 0.00 0.00; H -0.64 0.45 0.76; In 0.37 -1.78 -0.54; Zn -1.62 1.08 -0.49; In 1.42 1.55 -1.18; O 1.66 1.69 0.94; Zn 0.01 1.52 2.23; O -0.29 -2.34 1.43; O -0.67 2.74 -0.77; O -1.89 -1.99 -1.06; O -1.39 0.79 -2.57; O 3.18 0.23 -0.87; O -3.38 0.37 -0.54", "imaginary_wavenumber_cm⁻¹": 889}, "end": {"hydrogen_is": "H₂", "hydrogen": [{"nearest_O_Å": 2.047, "its_metals": "Zn at 2.19 Å (3 O)", "other_H_Å": 0.762, "Bader_charge_e": 0.05}, {"nearest_O_Å": 2.627, "its_metals": "Zn at 2.16 Å (3 O)", "other_H_Å": 0.762, "Bader_charge_e": -0.11}], "trapped_electrons": {"of_the_highest_filled_level": "In with 4 O has 23% (and gains 0.76 e), In with 5 O has 12% (and gains 0.37 e)", "closest_of_those_metals": "In–In at 3.11 Å, against 3.82 in the perfect film"}}, "end_over_the_start_eV": {"r²SCAN": 0.59, "HSE06": 0.59, "DD-PBE0": 0.59, "HISS": 0.74, "HSE06, relaxed": 0.55}, "barrier_eV": {"r²SCAN": 1.28, "HSE06": 1.33, "DD-PBE0": 1.35, "HISS": 1.51, "HSE06, relaxed": 1.32}, "barrier's_range_across_methods": {"eV": 0.24, "percent_of_their_mean": 18}, "zero-point_change_eV": -0.06, "rates": {"100 °C": {"prefactor_THz": 150.0, "log10_of_the_rate_per_second": {"HSE06": -3.8, "DD-PBE0": -4.0, "HISS": -6.3, "HSE06, relaxed": -3.7}, "range_in_decades": 2.6, "H's_rate_over_D's": 2.4}, "250 °C": {"prefactor_THz": 80.0, "log10_of_the_rate_per_second": {"HSE06": 1.1, "DD-PBE0": 0.9, "HISS": -0.7, "HSE06, relaxed": 1.2}, "range_in_decades": 1.8, "H's_rate_over_D's": 1.9}, "400 °C": {"prefactor_THz": 61.0, "log10_of_the_rate_per_second": {"HSE06": 3.8, "DD-PBE0": 3.7, "HISS": 2.5, "HSE06, relaxed": 3.9}, "range_in_decades": 1.4, "H's_rate_over_D's": 1.7}}, "notes": ["At the saddle, in r²SCAN, the highest filled level lies over the conduction edge or within 0.3 eV of it, so in a larger cell the band may take its electrons."]}, {"hop": "from two H on metals to one H on metal and a hydroxyl", "saddles_on_the_way": 1, "H_moves_Å": [0.23, 2.42], "film's_change": {"furthest_move": "In by 0.60 Å", "move_over_0.5_Å": "1 In and 1 O", "bonds_broken": "2 In–O and 1 Zn–O", "bonds_made": "1 In–O and 1 Zn–O"}, "saddle": {"its_unstable_mode_moves_most": "H", "hydrogen": [{"nearest_O_Å": 2.631, "its_metals": "Zn at 1.62 Å (3 O), Zn at 1.74 Å (4 O)", "other_H_Å": 2.471, "Bader_charge_e": -0.44}, {"nearest_O_Å": 1.557, "its_metals": "In at 1.77 Å (3 O)", "other_H_Å": 2.471, "Bader_charge_e": -0.04}], "atoms_within_3.5_Å_of_the_moving_H_xyz": "H 0.00 0.00 0.00; O -1.33 -0.81 -0.03; In 1.36 -0.73 0.86; Zn -0.75 2.08 0.67; H 0.09 1.53 1.94; O -0.71 1.94 -1.47; O 1.21 -2.22 -0.84; In -2.24 0.48 -1.45; Zn -0.70 -2.62 -0.73; Zn -2.51 -0.32 1.48; O 0.56 -1.29 2.73; O -2.65 1.59 0.57; In 0.58 1.36 -3.03", "imaginary_wavenumber_cm⁻¹": 1128}, "end": {"hydrogen_is": "one H on metal and a hydroxyl", "hydrogen": [{"nearest_O_Å": 2.613, "its_metals": "Zn at 1.61 Å (3 O), Zn at 1.77 Å (4 O)", "other_H_Å": 2.798, "Bader_charge_e": -0.44}, {"nearest_O_Å": 0.974, "next_O_Å": 2.56, "between_those_O_Å": 2.98, "nearest_O's_metals": "Zn at 2.07 Å (4 O), Zn at 2.20 Å (4 O), In at 2.21 Å (6 O)", "other_H_Å": 2.798, "Bader_charge_e": 0.49}], "trapped_electrons": {"of_the_highest_filled_level": "In with 3 O has 25% (and gains 0.91 e), In with 5 O has 5% (and gains 0.19 e)", "closest_of_those_metals": "In–In at 3.35 Å, against 3.82 in the perfect film"}}, "end_over_the_start_eV": {"r²SCAN": 0.55, "HSE06": 0.47, "DD-PBE0": 0.48, "HISS": 0.63, "HSE06, relaxed": 0.46}, "barrier_eV": {"r²SCAN": 1.67, "HSE06": 1.71, "DD-PBE0": 1.72, "HISS": 1.88, "HSE06, relaxed": 1.7}, "barrier's_range_across_methods": {"eV": 0.21, "percent_of_their_mean": 12}, "zero-point_change_eV": -0.02, "rates": {"100 °C": {"prefactor_THz": 36.0, "log10_of_the_rate_per_second": {"HSE06": -9.5, "DD-PBE0": -9.7, "HISS": -11.9, "HSE06, relaxed": -9.4}, "range_in_decades": 2.4, "H's_rate_over_D's": 2.3}, "250 °C": {"prefactor_THz": 22.0, "log10_of_the_rate_per_second": {"HSE06": -3.1, "DD-PBE0": -3.2, "HISS": -4.8, "HSE06, relaxed": -3.1}, "range_in_decades": 1.7, "H's_rate_over_D's": 1.7}, "400 °C": {"prefactor_THz": 19.0, "log10_of_the_rate_per_second": {"HSE06": 0.5, "DD-PBE0": 0.4, "HISS": -0.8, "HSE06, relaxed": 0.5}, "range_in_decades": 1.3, "H's_rate_over_D's": 1.6}}, "notes": ["At the saddle, in r²SCAN, the highest filled level lies over the conduction edge or within 0.3 eV of it, so in a larger cell the band may take its electrons.", "At the end, in r²SCAN, the highest filled level lies over the conduction edge or within 0.3 eV of it, so in a larger cell the band may take its electrons."]}]}], "note_on_the_runs": "A run of rough relaxations has up to four, with the time of all and the steps of the longest.", "run_times": ["rough r²SCAN relaxations of a search, in our DFT code, 16 runs (163 atoms): 257 to 731 s each on 8 vCPUs (AMD EPYC).", "rough r²SCAN bands, with their saddles and descents, in our DFT code, 17 runs (163 atoms): 115 to 2,070 s each on 8 vCPUs (AMD EPYC).", "r²SCAN saddle search and single point, in our DFT code, 4 runs (163 atoms): 170 to 311 s each on 8 vCPUs (AMD EPYC).", "single points in HSE06, DD-PBE0, HISS, with the search for lower states, in our DFT code, 6 runs (163 atoms): 37 to 103 s each on one H200.", "HSE06 saddle search and single point, in our DFT code, 3 runs (163 atoms): 26 to 29 s each on one H200.", "r²SCAN relaxation and single point, in our DFT code, 3 runs (163 atoms): 132 to 149 s each on 8 vCPUs (AMD EPYC).", "HSE06 relaxation and single point, in our DFT code, 3 runs (163 atoms): 18 to 30 s each on one H200.", "the whole cell's rough r²SCAN force constants, by finite differences, in our DFT code, 4 runs (163 atoms): 149 to 158 s each on one H200."]}